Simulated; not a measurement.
{"formula": "Ra2HIO6", "space_group": "Cm", "property": "Bader charges", "method": {"name": "r²SCAN, with Bader's analysis of the density", "program": "our DFT code", "known_error": "In our tests on over 100 crystals, our DFT code's and VASP's mean charges of an element differed by 0.01 e in the median, and by about 0.3 e at most, in perchlorates, where our DFT code's match a calculation with all the electrons."}, "notes": ["A Bader charge is not an oxidation state: in a salt it's usually smaller, and in an alloy it also counts how the atoms share the space.", "Our own script averages the atoms' charges, and gives any maximum of the density on a bond between two like atoms of a non-metal or metalloid to those atoms.", "The values leave out spin–orbit coupling.", "The remaining notes are on the crystal's structure and ground state.", "Nearly all the compounds of Ra from which the hull is built are copies of like elements' compounds, so a missing competing phase is likelier than usual.", "The gap in r²SCAN is typically 20 to 30% too narrow, by our tests."], "values": {"mean_charges_e": {"Ra": 1.68, "H": 0.58, "I": 3.52, "O": -1.24}, "mean_basin_volumes_Å3": {"Ra": 26.9, "H": 2.5, "I": 8.6, "O": 15.5}}, "structure": {"cell": {"a": 8.182, "b": 8.986, "c": 5.754, "beta": 131.52}, "sites": [["Ra", "4b", 0, 0.2371, 0], ["H", "2a", 0.2299, 0, 0.6191], ["I", "2a", 0.4989, 0, 0.4927], ["O", "2a", 0.2125, 0, 0.4351], ["O", "2a", 0.2885, 0, 0.0565], ["O", "2a", 0.6596, 0, 0.9172], ["O", "2a", 0.7366, 0, 0.5243], ["O", "4b", 0.4806, 0.2079, 0.4866]], "relaxed_in": "r²SCAN", "starting_structure": "a guess, made by putting other elements into another crystal's structure, with its cell estimated from like compounds, by learned potentials and a fit to DFT's volumes"}, "ground_state": {"method": "r²SCAN", "program": "our DFT code", "energy_above_hull_meV_per_atom": 0, "magnetic_order": "none"}, "run_times": {"this_property": ["Our DFT code, r²SCAN single point with Bader charges (10 atoms, 252 k-points): 36 s on 4 vCPUs (AMD EPYC)."]}}